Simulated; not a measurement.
{"property": "how strain changes a point defect's energies", "host": "silicon", "formula": "Si", "defect": "Ga on a site of Si paired with N on a site of Si", "symbol": "Ga_Si–N_Si", "method": "Plane-wave PAW DFT, in a supercell of 256 sites with one k-point away from Γ, Gaussian smearing of 0.01 eV and no symmetry, at 0 K and without vibrations, dispersion or spin–orbit coupling. Each charge starts from its own lowest site, structure and spin, which a search of many sites, rebonded shapes and random moves had found in r²SCAN and HSE06, without strain and with an older build. HSE06 relaxed the atoms to 0.005 eV/Å without strain, and to 0.01 at each strain of the series. DD-r²SCAN and r²SCAN each moved the atoms again, without strain. Each method has its own lattice and elastic constants, and its cutoff's middle is 510 eV in HSE06, 570 eV in DD-r²SCAN and 570 eV in r²SCAN. DD-r²SCAN is a dielectric-dependent global hybrid on r²SCAN, whose 8.5% of exact exchange is the inverse of r²SCAN's optical permittivity. G₀W₀ gives only the slope of the host's gap, on r²SCAN's orbitals and lattice and among 6×6×6 k-points, and warned that its gap or screening isn't converged. Each relaxed cell was searched for lower electronic states. A strained one starts from the unstrained structure and magnetic order, so another form may come lower under strain. Dipoles come from the stress less the perfect supercell's, averaged over the defect's own symmetry.", "known_error": "Against measurements, and as a share of their mean size, HSE06 missed the volumes of 12 dopants in Si, Ge, GaAs and diamond by 20% on average, the pressure shifts of 16 levels in Si, Ge, GaAs and InP by 19%, and the traceless dipoles of 6 defects in Si and diamond by 26%, with every clear sign right. Most of those levels' shifts are largely the band's own. No other host was checked, and so no oxide or nitride.", "definitions": "Strain and stress are positive in tension. The conventional cell's a lies along x and its b in the plane of x and y, and tensors are listed as xx, yy, zz, yz, xz and xy. The elastic dipole is minus the formation energy's slope in the strain, with the atoms' chemical potentials fixed. The relaxation volume is that energy's slope in the pressure, where 1 Å³ is 6.24 meV/GPa. It's the crystal's change of volume at a fixed number of sites. An atom's listed neighbours are only its nearest, and may leave out bonds that are over about a tenth longer. Under biaxial strain the crystal is a film on the named plane with a free face, and under uniaxial stress a bar along the named direction with free sides, both by linear elasticity. Slopes are for the printed orientation under each equivalent plane or direction. The series takes at each sign the one that lowers the energy most, as if the defect could turn.", "notes": ["At a biaxial strain of -2% in HSE06, the charge 0 may have changed its form, as an atom moved 0.34 Å."], "host_crystal": {"space_group": "Fd-3m", "a_b_c_Å": {"HSE06": [5.439, 5.439, 5.439], "DD-r²SCAN": [5.438, 5.438, 5.438], "r²SCAN": [5.444, 5.444, 5.444]}, "volume_per_atom_Å3": {"HSE06": 20.11, "DD-r²SCAN": 20.1, "r²SCAN": 20.17}, "bulk_modulus_GPa": {"HSE06": 98, "DD-r²SCAN": 99, "r²SCAN": 97}, "elastic_constants_in_HSE06_GPa": {"C11": 169, "C12": 63, "C44": 81}, "band_gap_eV": {"HSE06": 1.14, "DD-r²SCAN": 1.13, "r²SCAN": 0.77}, "gap_under_pressure_meV_per_GPa": {"HSE06": -17.8, "DD-r²SCAN": -17.0, "r²SCAN": -17.7, "G₀W₀": -15.4}}, "states": [{"charge": 0, "net_spin_μB": 0, "structure_in_HSE06": {"point_group_within_0.04_Å": "3m", "in_words": "One N has 3 Si at 1.87 Å, and lies 0.36 Å from a site of Si, which in the perfect crystal has 4 neighbours at a mean 2.35 Å. One Ga has 3 Si at 2.38 Å and 1 N at 2.85 Å, and lies on a site of Si, which in the perfect crystal has 4 neighbours at a mean 2.35 Å. The host's other largest moves are Si by 0.39 Å, Si by 0.39 Å and Si by 0.39 Å.", "nearest_atoms_Å": ["Ga -0.82 0.82 0.82", "N 0.82 -0.82 -0.82", "Si -0.45 -1.80 -1.80", "Si 1.80 0.45 -1.80", "Si 1.80 -1.80 0.45", "Si 0.68 2.13 2.13", "Si -2.13 2.13 -0.68", "Si -2.13 -0.68 2.13"]}, "Bader_charges_and_volumes_in_HSE06": "N -2.25 e and 18.6 Å³; Ga +0.36 e and 20.0 Å³", "elastic_dipole_eV": {"HSE06": [-11.1, -11.1, -11.1, 2.4, -2.4, -2.4], "DD-r²SCAN": [-11.0, -11.0, -11.0, 2.6, -2.6, -2.6], "r²SCAN": [-10.8, -10.8, -10.8, 2.4, -2.4, -2.4]}, "relaxation_volume_Å3": {"HSE06": -18.2, "DD-r²SCAN": -17.9, "r²SCAN": -17.9}, "slopes_of_the_formation_energy": {"meV_per_%_of_biaxial_strain": {"(0 0 1), (0 1 0), (1 0 0)": {"HSE06": 140, "DD-r²SCAN": 140, "r²SCAN": 137}}, "meV_per_%_of_strain_under_uniaxial_stress": {"[1 1 0], [1 0 1], [0 1 -1]": {"HSE06": 91, "DD-r²SCAN": 93, "r²SCAN": 90}, "[1 -1 0], [1 0 -1], [0 1 1]": {"HSE06": 40, "DD-r²SCAN": 38, "r²SCAN": 38}}}}], "agreement_of_the_methods": "Each of the defect's volumes and slopes has 3 methods. Of the 4 that aren't close to zero, they agree on every sign, and their range is a median 2% of the largest size.", "series_in_HSE06": {"hydrostatic_pressure": {"volume_change_%": [-1.5, 0.0, 1.5], "pressure_GPa": [1.52, 0.0, -1.42], "band_gap_eV": [1.109, 1.136, 1.162], "charge_0": {"change_in_formation_energy_meV": [-195, 0, 154], "mean_distance_from_N_to_its_3_nearest_Si_Å": [1.903, 1.872, 1.868], "mean_distance_from_Ga_to_its_3_nearest_Si_Å": [2.405, 2.382, 2.382]}}, "biaxial_strain_on_(0 0 1)_unless_another_is_named": {"strain_%": [-2.0, -1.0, 0.0, 1.0, 2.0], "stress_GPa": [-3.92, -1.9, 0.0, 1.8, 3.49], "volume_change_per_unit_strain": 1.26, "band_gap_eV": [0.89, 1.015, 1.136, 0.965, 0.8], "charge_0": {"change_in_formation_energy_meV": [-352, -164, 0, 126, 232], "mean_distance_from_N_to_its_3_nearest_Si_Å": [1.901, 1.902, 1.872, 1.867, 1.868], "mean_distance_from_Ga_to_its_3_nearest_Si_Å": [2.4, 2.404, 2.382, 2.381, 2.386]}}, "uniaxial_stress_along_[1 1 0]_unless_another_is_named": {"strain_%": [-1.0, 0.0, 1.0], "stress_GPa": [-1.76, 0.0, 1.7], "volume_change_per_unit_strain": 0.59, "band_gap_eV": [1.027, 1.136, 1.048], "charge_0": {"direction": ["[1 1 0]", null, "[1 -1 0]"], "change_in_formation_energy_meV": [-92, 0, 29], "mean_distance_from_N_to_its_3_nearest_Si_Å": [1.866, 1.872, 1.862], "mean_distance_from_Ga_to_its_3_nearest_Si_Å": [2.375, 2.382, 2.374]}}}, "run_times": ["HSE06 relaxation and search for lower states of the perfect supercell, in the DFT code (256 atoms): 48 s on one H200.", "HSE06 relaxation and search for lower states, in the DFT code (256 atoms): 55 s on one H100.", "HSE06 relaxations and searches for lower states under strain of the perfect supercell, in the DFT code, 4 runs (256 atoms): 83 to 147 s each on one H200.", "HSE06 relaxations and searches for lower states under strain, in the DFT code (256 atoms): 378 s on one H100.", "DD-r²SCAN relaxation and search for lower states of the perfect supercell, in the DFT code (256 atoms): 62 s on one H200.", "DD-r²SCAN relaxation and search for lower states, in the DFT code (256 atoms): 89 s on one H100.", "r²SCAN relaxation and search for lower states of the perfect supercell, in the DFT code (256 atoms): 229 s on 16 vCPUs (AMD EPYC).", "r²SCAN relaxation and search for lower states, in the DFT code (256 atoms): 252 s on 16 vCPUs (Intel Xeon)."]}